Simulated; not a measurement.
{"series": "Thermal ALD from Ti(N(CH3)2)4 and Al(CH3)3", "what_changes": "the film or its face", "about": "These values are gathered from the members' own records, and the series may have further members that aren't given here. A pair of members is compared in the methods that have both. The methods disagree on it if two put it in opposite orders, each by more than any stated margin, and it's otherwise too close to tell if one is within that margin. Signs are counted likewise. A percentage is null where the mean size is within the margin. Agreement between methods doesn't show that they're right.", "quantities": [{"quantity": "the lowest temperature at which one dose of the precursor by itself leaves a C atom a nm² in broken ligands, in K", "methods_and_checks": ["Our own mean-field simulations of thermal ALD on one face of the film, every 25 °C from 50 to 650 °C, with rate constants from plane-wave DFT: rev-vdW-DF2's structures and vibrations, and each functional's single points. Doses are 10 Pa of the precursor for 2 s and 100 Pa of each co-reactant for 10 s. optB88-vdW is close kin to rev-vdW-DF2, and RPBE has no dispersion, which can give a molecule a false barrier to landing. The model has only the film's own surface and buries free carbon only where a quantity says so, so it can miss the decomposition that ends a real window. It assumes that by-products never return, so that an uphill cycle can run, that a dose of Si or B limits itself, and that just one layer of a compound film can react in a cycle, and mixes freely. It also assumes that H and a co-reactant's own species don't crowd the precursor's, though in DFT's layers they do. Many windows rest on that, so a note gives rev-vdW-DF2's value with shared crowding where it differs. Each cycle has its own list of steps, whose choice can change a carbon-bearing precursor's growth hundreds of times, and decide whether there is any. A full layer can jam, since a step's products need their whole size in it, which can give a false lack of growth. Growth can be very sensitive to those sizes: making one residue 7% smaller cut one cycle's a hundredfold, and giving fragments that differ only in H their own sizes, in place of one, moved some onsets by over 200 K, in several functionals alike. Growth counts as the film's where it's near its composition, the precursor doesn't go on depositing with its residues, and no one foreign solid stays favoured, with over one atom a nm² of its foreign elements on the face, through all the doses (in unlimited growth, the precursor's) of the last cycle, or of most of the last ones where they swing. One usually is after some dose, so a real film may be impure. Growth doesn't count as self-limited where a longer dose of the precursor, or of a co-reactant with Al or Zn, was found to raise the deposit steeply, to several layers. All four functionals put every checked deposition from a halide, a carbonyl or RuO4 too far uphill, by about half of its enthalpy's mean size, so a lack of growth, or etching, may be false even where they agree. This model missed our pass mark against published processes (70% of each outcome right, and temperatures within 50 K, better than guessing their median and 75% in order). So did an earlier version, whose cases guided its changes. It ran at its own doses, on flat faces, and is fitted to no case, but wasn't built blind to any. Growth counted, self-limited or not, at any temperature that the paper tried, unless one foreign solid stayed favoured. The figures are rev-vdW-DF2's. Its new cases are too few for a pass. Of 6 processes that grew the metal, it grew it in 3, but all of those are just old cases with one more dose. In 6 that grew an oxide or a nitride, it grew no metal, but nothing else either. For 7 precursors, its temperatures of decomposition were a mean 219 K from the published ones (42% of the absolute temperature; +162 K with its sign), or 120 K (23%; +40 K) if their carbon can become graphite, against 85 K for guessing their median. Many of the published ones are only upper bounds, and one is disputed. On the old cases, which are no test of the changes, it grew the metal in 19 of the 24 that did (RPBE in 4, and rev-vdW-DF2 in 2 if every adsorbate crowds every other), and wrongly in 3 of the 11 that didn't. It was off by 78 K (16%; +58 K) in 18 lowest reported temperatures of growth, against 47 K for guessing, and by 267 K (50%; +255 K) in 8 of decomposition, or 126 K (24%; +37 K) with graphite, against 86 K. Temperatures outside 50 to 650 °C count as those ends, and without graphite 9 of the 15 precursors didn't decompose below 650 °C. Most of the processes that grew the metal burn the ligands of Ru, Rh or Ir, and none confirms the model's growth from a chloride, or of a silicide or an aluminide. The model also missed our pass mark on published processes for Co, Cu, Ni, Pt, W and four nitrides, with no silicide or aluminide among them. They were listed beforehand, but the model was then changed after runs on closely related cycles, and a few weren't calculated. In rev-vdW-DF2 it grew the metal in 13 of 15 that did (7 if every adsorbate crowds every other, and 4 in RPBE), though two of those were only a Cu precursor's own decomposition. The count stayed at 13 until more of nitrogen's steps were added, which made it 14, but that came after these results had been seen, so the gain is no test. It grew the metal in just 2 of 12 more that had been set aside as poorer tests. It grew a conducting nitride in 2 of 10 that did, and only from 450 °C. Of 28 that gave an oxide, another nitride or nothing, it wrongly grew the conductor in 11 (4 with that crowding), and nothing in 14. With O₂ or O₃ as the only co-reactant, all 12 processes of Co, Cu, Ni and W really gave oxides, but it gave the metal in 7. It was off by a mean 122 K (23% of the absolute temperature; +89 K with its sign) in 11 lowest reported temperatures of growth, most of all on the nitrides, against 79 K for guessing their median. In 11 temperatures of decomposition, many only bounds and none on Cu or Ni, it was off by 264 K (51%; +264 K), or 135 K (26%; +84 K) with graphite, against 66 K. Those figures count as 650 °C the 2 that didn't grow below that, and the 7 that didn't decompose (1 with graphite)."], "members": [{"member": "Al₃Ti(110)", "note": "None up to 923 K in RPBE. The precursor's carbon has no sink in the model's main runs, so any that stays shuts the face, and limits the growth by assumption. A lack of deposition by the precursor alone, or a window's upper end, is therefore no sign that it's stable. In the other limit, if its carbon can also become graphite with no barrier, which may be too easy, the precursor alone first goes on depositing at 625 °C in rev-vdW-DF2. Only bare C atoms and chains become graphite, so any other fragments can jam the face, and delay that by over 100 K. Near or below the simulated amounts of C*, DFT's layers rebuild the face or react, so their saturation is unsure, and a real face may go on reacting.", "rev-vdW-DF2": 373.0, "r²SCAN+rVV10": 398.0, "optB88-vdW": 373.0}, {"member": "γ-TiAl(110)", "note": "None up to 923 K in RPBE. The precursor's carbon has no sink in the model's main runs, so any that stays shuts the face, and limits the growth by assumption. A lack of deposition by the precursor alone, or a window's upper end, is therefore no sign that it's stable. In the other limit, if its carbon can also become graphite with no barrier, which may be too easy, the precursor alone still stops up to 650 °C in rev-vdW-DF2. Other residues, or fragments that don't reach bare C, can still shut the face, so that is no sign of stability either. Near or below the simulated amounts of C*, DFT's layers rebuild the face or react, so their saturation is unsure, and a real face may go on reacting.", "rev-vdW-DF2": 373.0, "r²SCAN+rVV10": 398.0, "optB88-vdW": 373.0}], "agreement": {"margin": 25.0, "all methods": {"on_each_member's_sign": {"agree": 2, "disagree": 0}, "on_each_pair's_order": {"agree": 0, "disagree": 0, "too_close_to_tell": 1}}, "r²SCAN+rVV10 against rev-vdW-DF2": {"on_each_member's_sign": {"agree": 2, "disagree": 0}, "on_each_pair's_order": {"agree": 0, "disagree": 0, "too_close_to_tell": 1}, "mean_difference": 25.0, "mean_absolute_difference_as_percent_of_the_mean_size": 6.7, "mean_absolute_difference_in_changes_between_members_as_percent_of_their_mean_size": null}, "optB88-vdW against rev-vdW-DF2": {"on_each_member's_sign": {"agree": 2, "disagree": 0}, "on_each_pair's_order": {"agree": 0, "disagree": 0, "too_close_to_tell": 1}, "mean_difference": 0.0, "mean_absolute_difference_as_percent_of_the_mean_size": 0.0, "mean_absolute_difference_in_changes_between_members_as_percent_of_their_mean_size": null}}}, {"quantity": "the width of the film's window of self-limited growth up to 400 °C, in K (25 for each temperature in it)", "methods_and_checks": ["Our own mean-field simulations of thermal ALD on one face of the film, every 25 °C from 50 to 650 °C, with rate constants from plane-wave DFT: rev-vdW-DF2's structures and vibrations, and each functional's single points. Doses are 10 Pa of the precursor for 2 s and 100 Pa of each co-reactant for 10 s. optB88-vdW is close kin to rev-vdW-DF2, and RPBE has no dispersion, which can give a molecule a false barrier to landing. The model has only the film's own surface and buries free carbon only where a quantity says so, so it can miss the decomposition that ends a real window. It assumes that by-products never return, so that an uphill cycle can run, that a dose of Si or B limits itself, and that just one layer of a compound film can react in a cycle, and mixes freely. It also assumes that H and a co-reactant's own species don't crowd the precursor's, though in DFT's layers they do. Many windows rest on that, so a note gives rev-vdW-DF2's value with shared crowding where it differs. Each cycle has its own list of steps, whose choice can change a carbon-bearing precursor's growth hundreds of times, and decide whether there is any. A full layer can jam, since a step's products need their whole size in it, which can give a false lack of growth. Growth can be very sensitive to those sizes: making one residue 7% smaller cut one cycle's a hundredfold, and giving fragments that differ only in H their own sizes, in place of one, moved some onsets by over 200 K, in several functionals alike. Growth counts as the film's where it's near its composition, the precursor doesn't go on depositing with its residues, and no one foreign solid stays favoured, with over one atom a nm² of its foreign elements on the face, through all the doses (in unlimited growth, the precursor's) of the last cycle, or of most of the last ones where they swing. One usually is after some dose, so a real film may be impure. Growth doesn't count as self-limited where a longer dose of the precursor, or of a co-reactant with Al or Zn, was found to raise the deposit steeply, to several layers. All four functionals put every checked deposition from a halide, a carbonyl or RuO4 too far uphill, by about half of its enthalpy's mean size, so a lack of growth, or etching, may be false even where they agree. This model missed our pass mark against published processes (70% of each outcome right, and temperatures within 50 K, better than guessing their median and 75% in order). So did an earlier version, whose cases guided its changes. It ran at its own doses, on flat faces, and is fitted to no case, but wasn't built blind to any. Growth counted, self-limited or not, at any temperature that the paper tried, unless one foreign solid stayed favoured. The figures are rev-vdW-DF2's. Its new cases are too few for a pass. Of 6 processes that grew the metal, it grew it in 3, but all of those are just old cases with one more dose. In 6 that grew an oxide or a nitride, it grew no metal, but nothing else either. For 7 precursors, its temperatures of decomposition were a mean 219 K from the published ones (42% of the absolute temperature; +162 K with its sign), or 120 K (23%; +40 K) if their carbon can become graphite, against 85 K for guessing their median. Many of the published ones are only upper bounds, and one is disputed. On the old cases, which are no test of the changes, it grew the metal in 19 of the 24 that did (RPBE in 4, and rev-vdW-DF2 in 2 if every adsorbate crowds every other), and wrongly in 3 of the 11 that didn't. It was off by 78 K (16%; +58 K) in 18 lowest reported temperatures of growth, against 47 K for guessing, and by 267 K (50%; +255 K) in 8 of decomposition, or 126 K (24%; +37 K) with graphite, against 86 K. Temperatures outside 50 to 650 °C count as those ends, and without graphite 9 of the 15 precursors didn't decompose below 650 °C. Most of the processes that grew the metal burn the ligands of Ru, Rh or Ir, and none confirms the model's growth from a chloride, or of a silicide or an aluminide. The model also missed our pass mark on published processes for Co, Cu, Ni, Pt, W and four nitrides, with no silicide or aluminide among them. They were listed beforehand, but the model was then changed after runs on closely related cycles, and a few weren't calculated. In rev-vdW-DF2 it grew the metal in 13 of 15 that did (7 if every adsorbate crowds every other, and 4 in RPBE), though two of those were only a Cu precursor's own decomposition. The count stayed at 13 until more of nitrogen's steps were added, which made it 14, but that came after these results had been seen, so the gain is no test. It grew the metal in just 2 of 12 more that had been set aside as poorer tests. It grew a conducting nitride in 2 of 10 that did, and only from 450 °C. Of 28 that gave an oxide, another nitride or nothing, it wrongly grew the conductor in 11 (4 with that crowding), and nothing in 14. With O₂ or O₃ as the only co-reactant, all 12 processes of Co, Cu, Ni and W really gave oxides, but it gave the metal in 7. It was off by a mean 122 K (23% of the absolute temperature; +89 K with its sign) in 11 lowest reported temperatures of growth, most of all on the nitrides, against 79 K for guessing their median. In 11 temperatures of decomposition, many only bounds and none on Cu or Ni, it was off by 264 K (51%; +264 K), or 135 K (26%; +84 K) with graphite, against 66 K. Those figures count as 650 °C the 2 that didn't grow below that, and the 7 that didn't decompose (1 with graphite)."], "members": [{"member": "Al₃Ti(110)", "note": "The precursor's carbon has no sink in the model's main runs, so any that stays shuts the face, and limits the growth by assumption. A lack of deposition by the precursor alone, or a window's upper end, is therefore no sign that it's stable. In the other limit, if its carbon can also become graphite with no barrier, which may be too easy, the precursor alone first goes on depositing at 625 °C in rev-vdW-DF2. Only bare C atoms and chains become graphite, so any other fragments can jam the face, and delay that by over 100 K. Near or below the simulated amounts of C*, DFT's layers rebuild the face or react, so their saturation is unsure, and a real face may go on reacting.", "rev-vdW-DF2": 0.0, "r²SCAN+rVV10": 0.0, "optB88-vdW": 0.0, "RPBE": 0.0}, {"member": "γ-TiAl(110)", "note": "The precursor's carbon has no sink in the model's main runs, so any that stays shuts the face, and limits the growth by assumption. A lack of deposition by the precursor alone, or a window's upper end, is therefore no sign that it's stable. In the other limit, if its carbon can also become graphite with no barrier, which may be too easy, the precursor alone still stops up to 650 °C in rev-vdW-DF2. Other residues, or fragments that don't reach bare C, can still shut the face, so that is no sign of stability either. Near or below the simulated amounts of C*, DFT's layers rebuild the face or react, so their saturation is unsure, and a real face may go on reacting.", "rev-vdW-DF2": 0.0, "r²SCAN+rVV10": 0.0, "optB88-vdW": 0.0, "RPBE": 0.0}], "agreement": {"margin": 25.0, "all methods but RPBE": {"on_each_member's_sign": {"agree": 0, "disagree": 0, "too_close_to_tell": 2}, "on_each_pair's_order": {"agree": 0, "disagree": 0, "too_close_to_tell": 1}}, "all methods": {"on_each_member's_sign": {"agree": 0, "disagree": 0, "too_close_to_tell": 2}, "on_each_pair's_order": {"agree": 0, "disagree": 0, "too_close_to_tell": 1}}, "r²SCAN+rVV10 against rev-vdW-DF2": {"on_each_member's_sign": {"agree": 0, "disagree": 0, "too_close_to_tell": 2}, "on_each_pair's_order": {"agree": 0, "disagree": 0, "too_close_to_tell": 1}, "mean_difference": 0.0, "mean_absolute_difference_as_percent_of_the_mean_size": null, "mean_absolute_difference_in_changes_between_members_as_percent_of_their_mean_size": null}, "optB88-vdW against rev-vdW-DF2": {"on_each_member's_sign": {"agree": 0, "disagree": 0, "too_close_to_tell": 2}, "on_each_pair's_order": {"agree": 0, "disagree": 0, "too_close_to_tell": 1}, "mean_difference": 0.0, "mean_absolute_difference_as_percent_of_the_mean_size": null, "mean_absolute_difference_in_changes_between_members_as_percent_of_their_mean_size": null}, "RPBE against rev-vdW-DF2": {"on_each_member's_sign": {"agree": 0, "disagree": 0, "too_close_to_tell": 2}, "on_each_pair's_order": {"agree": 0, "disagree": 0, "too_close_to_tell": 1}, "mean_difference": 0.0, "mean_absolute_difference_as_percent_of_the_mean_size": null, "mean_absolute_difference_in_changes_between_members_as_percent_of_their_mean_size": null}}}]}